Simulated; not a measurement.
{"formula": "Sc2AgIn5", "space_group": "Pbam", "property": "orbital make-up of the electronic states", "method": {"name": "r²SCAN, with Löwdin's projections of the states", "program": "our DFT code", "known_error": "In our tests on 61 crystals, our DFT code and VASP agreed within 0.05 eV on a centre and 1 point on a share nine times in ten, but another choice of orbitals often changes a share by 10 to 60% of itself, and typically moves a centre by 0.1 eV, or by 0.3 for an early metal's d and 0.7 for a metal's p."}, "notes": ["Our DFT code projects the states on free atoms' orbitals, made orthogonal by Löwdin's method, and our own script averages over energy, so counts and shares are approximate.", "A shell's centre is the mean energy of the middle 80% of its filled states, over all its element's atoms, and its marks are the means around their 10% and 90% points. Its count includes its share of the bonds, so a formally empty shell has one too.", "Energies are from the Fermi level, and states are counted down to −12 eV, or −17 for Sc 3d, In 5s and In 5p. A shell may have gaps between its marks, so its centre is a mean and needn't be a level. Weight in a distant band can pull a mark far out, and the centre too.", "Densities of states are of both spins, and are converged to about 5%, except beside narrow peaks and in dips. Those at the Fermi level are averaged over about 0.1 eV, so beside a steep edge they take in its tail.", "The rest of the states lies in shells that aren't named, such as most elements' outer s, or in no orbital, as between the atoms. Most metals' empty p shells aren't projected on, so their neighbours' counts and shares take in part of that weight.", "The d shell of Sc is wide enough to take in part of the neighbours' states, so its weight in the filled states and at the Fermi level can be too high.", "These states are calculated without spin–orbit coupling, which would split In 5p."], "values": {"filled_shells": {"Sc 3d": {"electrons_per_atom": 2.0, "centre_eV": -1.59, "lower_mark_eV": -5.1, "upper_mark_eV": -0.3}, "Ag 4d": {"electrons_per_atom": 9.8, "centre_eV": -5.16, "lower_mark_eV": -5.9, "upper_mark_eV": -4.1}, "In 5s": {"electrons_per_atom": 1.1, "centre_eV": -5.71, "lower_mark_eV": -8.8, "upper_mark_eV": -1.9}, "In 5p": {"electrons_per_atom": 2.2, "centre_eV": -3.23, "lower_mark_eV": -7.4, "upper_mark_eV": -0.7}}, "states_at_the_fermi_level_per_eV_per_atom": 0.36, "mean_states_per_eV_per_atom_in_ranges_from_the_fermi_level": {"−1.5 to 0 eV": 0.5, "−0.3 to 0 eV": 0.39, "0 to 0.3 eV": 0.36, "0 to 1.5 eV": 0.46}, "shares_at_the_fermi_level_percent": {"Sc 3d": 51, "In 5p": 36, "In 5s": 7, "Ag 4d": 2, "the rest": 5}, "states_at_the_fermi_level_per_eV_per_atom_of_its_element": {"Sc 3d": 0.74, "Ag 4d": 0.053, "In 5s": 0.039, "In 5p": 0.21}}, "structure": {"cell": {"a": 6.237, "b": 12.461, "c": 4.456}, "sites": [["Sc", "4g", 0.2273, 0.3689, 0], ["Ag", "2b", 0, 0, 0.5], ["In", "2d", 0, 0.5, 0.5], ["In", "4g", 0.2238, 0.115, 0], ["In", "4h", 0.0157, 0.7575, 0.5]], "relaxed_in": "r²SCAN", "starting_structure": "a guess, made by putting other elements into another crystal's structure, and relaxing or resizing it with learned potentials"}, "ground_state": {"method": "r²SCAN", "program": "our DFT code", "energy_above_hull_meV_per_atom": 0, "magnetic_order": "none"}, "notes_on_the_results": {"notes": ["Within 1.5 eV of the Fermi level the density of states, per eV and atom and averaged over about 0.1 eV, is highest (0.84) at the upper end of that range. Within 1.5 eV of the Fermi level it is lowest (0.36) at +0.15 eV."]}, "run_times": {"this_property": ["Our DFT code, r²SCAN single point with density of states (16 atoms, 144 k-points, 990-point k-mesh for the density of states): 58 s on 16 vCPUs (AMD EPYC)."]}}